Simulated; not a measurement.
{"subject": "Diffusion of Cu's own atoms along the Σ19 (331)[1-10] symmetric tilt boundary of Cu (fcc)", "series": ["Solutes and the host's own atoms diffusing along the Σ19 (331)[1-10] symmetric tilt boundary of Cu (fcc), in which the moving element changes", "Diffusion of the host's own atoms along grain boundaries of Cu (fcc), in which the boundary changes", "Diffusion of the host's own atoms along the Σ19 (331)[1-10] symmetric tilt boundary of metals, in which the host changes"], "method": "Plane-wave PAW r²SCAN, at a cutoff of 450 eV, with no spin–orbit coupling, zero-point energy, tunnelling or entropy. The periodic cell has 224 sites and one defect, 10.1 Å from its images. Its size is fixed, as are the atoms at its second boundary, 11.7 Å away. The perfect crystal's cell has 108 sites, and meshes that are about as dense. A learned potential proposed the defect's forms and the hops between them, some of several atoms at once, within about 4.5 Å of the boundary. An optimiser of ours then relaxed on r²SCAN's forces the forms that might be lowest, and the forms and saddles of the lowest routes, aiming at 0.03 eV/Å, on 4 k-points and with a Gaussian smearing of 0.25 eV. Those runs had no spin. Each relaxed hop was traced from end to end, in steps that move no atom by more than about 1 Å, so a short one may have no points but its ends and its top. No frequencies were calculated. Each energy is a single point on 24 k-points, with a search for lower electronic states, extrapolated from a smearing of 0.15 eV. There the program solves a few k-points and interpolates to the rest, and the search's trials take a coarser mesh. The other methods are such single points on r²SCAN's deciding structures, on 24 k-points, scaled to their own volume of Cu: PBEsol (360 eV, lengths × 0.9964) and RPBE (360 eV, lengths × 1.0269). Lengths, charges and moments are r²SCAN's. A route is a chain of hops that carries the defect on without end, at least partly along the named direction, and its migration barrier is its highest point over that defect's lowest form. An activation energy adds the cost of forming that defect, with the host's atoms taken from or given to the perfect crystal.", "known_errors": "In random cases without a gap, a second search, twice as hard and on another potential, changed the easiest direction's value by 0.03 eV on average (2% of the mean value), and by over 0.1 eV in 4 of 32, and the other direction's by 0.02 eV on average (1% of the mean value), and by over 0.1 eV in 3 of 32. In tests, mostly of metals' grain boundaries, a new search in a cell of about twice the area changed the easiest direction's value by 0.15 eV on average (8% of the mean value), and by over 0.1 eV in 7 of 12, and the other direction's by 0.13 eV on average (6% of the mean value), and by over 0.1 eV in 3 of 11. One ordered boundary or interface at 0 K isn't a real one, which is more disordered and has many routes.", "lab_check": "This sort missed its lab check, of activation energies in metals. Differences between guests in one metal were off by 0.41 eV, or 148% of their measured size. Differences between metals' self-diffusion were off by 0.50 eV, or 54% of their measured size. Most guests' measurements are of the triple product, which includes segregation, and were compared with the route's top over the guest in the perfect crystal. The median of three of our higher-energy boundaries stood for a polycrystal. Each was taken in its easiest direction, though a real polycrystal needs the harder ones too.", "clean_boundary": {"method": "r²SCAN", "crystal": "fcc", "sigma": 19, "disorientation_deg": 26.53, "energy_J_m2": 0.893, "excess_volume_A": 0.22, "work_of_separation_J_m2": 2.73, "roomiest_hole_radius_A": 2.01, "roomiest_hole_radius_in_the_bulk_A": 1.79, "repeat_in_coincidence_cells": 2, "found_by": "A search of 4,883 trials on interatomic potentials, ranked by the learned PET-MAD, varied the grains' slide, the boundary's number of atoms and its repeat, at the crystal's composition. r²SCAN relaxed the lowest candidates, and this is the lowest of those that ended soundly, or the simplest that ties with it. Another form lies within 3% of its energy."}, "in_the_perfect_crystal": [{"defect": "the Cu vacancy", "searched": {"PET-MAD": {"starts": 5, "forms": 1, "paths": 1}, "r²SCAN": {"forms": 1, "paths": 1}}, "forms": [{"form": "A", "emptiest_Cu_site_before_it_was_emptied": {"neighbours_A": {"Cu": [2.53, 2.53, 2.53, 2.53, 2.53, 2.53, 2.53, 2.53, 2.53, 2.53, 2.53, 2.53]}, "next_atom_beyond_those_A": 3.58, "Voronoi_volume_A3": 11.4}, "nearest_atom_to_that_site_now_A": 2.5, "over_the_lowest_form_eV": {"r²SCAN": 0.0}}], "formation_energy_eV": {"r²SCAN": 1.16, "PBEsol": 1.26, "RPBE": 1.01}, "main_hops": [{"hop": 1, "between_forms": ["A", "A"], "atoms_that_move_A": [["Cu", 2.47]], "Cu_at_the_top": {"neighbours_A": {"Cu": [2.34, 2.34, 2.34, 2.34, 2.71, 2.72, 2.72, 2.72]}, "next_atom_beyond_those_A": 3.31, "Voronoi_volume_A3": 14.4, "Bader_charge_e": 0.08}, "top_over_its_two_ends_eV": {"r²SCAN": [0.8, 0.8]}, "top_over_the_lowest_form_eV": {"r²SCAN": 0.8}}], "lowest_route_in_any_direction": {"hops_in_a_repeat": 1, "repeat_A": 2.53, "highest_hop": 1, "migration_barrier_eV": {"r²SCAN": 0.8, "PBEsol": 0.81, "RPBE": 0.69}}}, {"defect": "the Cu interstitial", "searched": {"PET-MAD": {"starts": 36, "forms": 2, "paths": 381}, "r²SCAN": {"forms": 1, "paths": 1, "further_tops_looked_at": 4}}, "forms": [{"form": "A", "Cu_atom_farthest_off_a_site": {"neighbours_A": {"Cu": [2.1, 2.23, 2.23, 2.23, 2.23, 2.5, 2.64, 2.64, 2.64, 2.64]}, "next_atom_beyond_those_A": 3.61, "Voronoi_volume_A3": 10.1, "from_the_nearest_Cu_site_A": 1.05, "Bader_charge_e": -0.12}, "host_atoms_well_off_their_sites": 2, "over_the_lowest_form_eV": {"r²SCAN": 0.0}}], "formation_energy_eV": {"r²SCAN": 3.5, "PBEsol": 3.62, "RPBE": 3.05}, "main_hops": [{"hop": 1, "between_forms": ["A", "A"], "atoms_that_move_A": [["Cu", 1.7], ["Cu", 1.7], ["Cu", 1.02], ["Cu", 1.01]], "Cu_at_the_top": {"neighbours_A": {"Cu": [2.13, 2.14, 2.21, 2.21, 2.32, 2.32, 2.59, 2.59]}, "next_atom_beyond_those_A": 3.11, "Voronoi_volume_A3": 10.1, "Bader_charge_e": -0.12}, "top_over_its_two_ends_eV": {"r²SCAN": [0.13, 0.13]}, "top_over_the_lowest_form_eV": {"r²SCAN": 0.13}}], "lowest_route_in_any_direction": {"hops_in_a_repeat": 2, "repeat_A": 7.15, "highest_hop": 1, "migration_barrier_eV": {"r²SCAN": 0.13, "PBEsol": 0.14, "RPBE": 0.12}}}], "at_the_boundary": [{"defect": "the Cu vacancy", "searched": {"PET-MAD": {"starts": 43, "forms": 12, "paths": 43}, "r²SCAN": {"forms": 8, "paths": 5, "further_tops_looked_at": 8}}, "forms": [{"form": "A", "emptiest_Cu_site_before_it_was_emptied": {"height_A": 1.1, "neighbours_A": {"Cu": [2.42, 2.42, 2.44, 2.44, 2.47, 2.47, 2.48, 2.51, 2.51, 2.53, 2.53]}, "next_atom_beyond_those_A": 3.27, "Voronoi_volume_A3": 11.2}, "nearest_atom_to_that_site_now_A": 2.3, "over_the_lowest_form_eV": {"r²SCAN": 0.0}}, {"form": "B", "emptiest_Cu_site_before_it_was_emptied": {"height_A": 0.92, "neighbours_A": {"Cu": [2.42, 2.42, 2.44, 2.44, 2.44, 2.48, 2.53, 2.53, 2.56, 2.56]}, "next_atom_beyond_those_A": 3.12, "Voronoi_volume_A3": 11.9}, "nearest_atom_to_that_site_now_A": 2.3, "over_the_lowest_form_eV": {"r²SCAN": 0.01}}, {"form": "C", "emptiest_Cu_site_before_it_was_emptied": {"height_A": 0.04, "neighbours_A": {"Cu": [2.39, 2.48, 2.51, 2.51, 2.51, 2.51, 2.53, 2.53, 2.73, 2.73, 2.73]}, "next_atom_beyond_those_A": 3.34, "Voronoi_volume_A3": 12.4}, "nearest_atom_to_that_site_now_A": 1.38, "host_atoms_well_off_their_sites": 1, "over_the_lowest_form_eV": {"r²SCAN": 0.01}}, {"form": "D", "emptiest_Cu_site_before_it_was_emptied": {"height_A": 2.72, "neighbours_A": {"Cu": [2.44, 2.44, 2.46, 2.46, 2.48, 2.48, 2.49, 2.51, 2.51, 2.53, 2.53, 2.73]}, "next_atom_beyond_those_A": 3.49, "Voronoi_volume_A3": 11.1}, "nearest_atom_to_that_site_now_A": 2.29, "over_the_lowest_form_eV": {"r²SCAN": 0.05}}, {"form": "E", "emptiest_Cu_site_before_it_was_emptied": {"height_A": 0.04, "neighbours_A": {"Cu": [2.39, 2.48, 2.51, 2.51, 2.51, 2.51, 2.53, 2.53, 2.73, 2.73, 2.73]}, "next_atom_beyond_those_A": 3.34, "Voronoi_volume_A3": 12.4}, "nearest_atom_to_that_site_now_A": 2.05, "over_the_lowest_form_eV": {"r²SCAN": 0.05}}, {"form": "F", "emptiest_Cu_site_before_it_was_emptied": {"height_A": 1.73, "neighbours_A": {"Cu": [2.39, 2.47, 2.47, 2.5, 2.53, 2.53, 2.53, 2.53, 2.56, 2.56]}, "next_atom_beyond_those_A": 3.12, "Voronoi_volume_A3": 12.4}, "nearest_atom_to_that_site_now_A": 2.06, "over_the_lowest_form_eV": {"r²SCAN": 0.06}}, {"form": "G", "emptiest_Cu_site_before_it_was_emptied": {"height_A": 1.76, "neighbours_A": {"Cu": [2.44, 2.44, 2.46, 2.46, 2.51, 2.51, 2.53, 2.53, 2.56, 2.56, 2.56]}, "next_atom_beyond_those_A": 3.27, "Voronoi_volume_A3": 11.7}, "nearest_atom_to_that_site_now_A": 2.29, "over_the_lowest_form_eV": {"r²SCAN": 0.15}}, {"form": "H", "emptiest_Cu_site_before_it_was_emptied": {"height_A": 3.48, "neighbours_A": {"Cu": [2.44, 2.48, 2.51, 2.51, 2.52, 2.52, 2.53, 2.53, 2.53, 2.53, 2.55, 2.55]}, "next_atom_beyond_those_A": 3.52, "Voronoi_volume_A3": 11.3}, "nearest_atom_to_that_site_now_A": 2.36, "over_the_lowest_form_eV": {"r²SCAN": 0.23}}], "formation_energy_eV": {"r²SCAN": 0.84, "PBEsol": 0.9, "RPBE": 0.73}, "main_hops": [{"hop": 1, "between_forms": ["C", "E"], "atoms_that_move_A": [["Cu", 0.78]], "Cu_at_the_top": {"height_A": 1.32, "neighbours_A": {"Cu": [2.52, 2.53, 2.55, 2.55, 2.57, 2.57, 2.78, 2.9, 2.9, 2.91, 3.12, 3.13]}, "next_atom_beyond_those_A": 3.29, "Voronoi_volume_A3": 15.3, "Bader_charge_e": 0.11}, "top_over_its_two_ends_eV": {"r²SCAN": [0.04, 0.0]}, "top_over_the_lowest_form_eV": {"r²SCAN": 0.05}}, {"hop": 2, "between_forms": ["C", "E"], "atoms_that_move_A": [["Cu", 2.39], ["Cu", 1.13]], "Cu_at_the_top": {"height_A": 0.09, "neighbours_A": {"Cu": [2.38, 2.38, 2.48, 2.48, 2.48, 2.59, 2.59]}, "next_atom_beyond_those_A": 3.11, "Voronoi_volume_A3": 14.8, "Bader_charge_e": 0.07}, "top_over_its_two_ends_eV": {"r²SCAN": [0.27, 0.22]}, "top_over_the_lowest_form_eV": {"r²SCAN": 0.27}}, {"hop": 3, "between_forms": ["B", "G"], "atoms_that_move_A": [["Cu", 2.18]], "Cu_at_the_top": {"height_A": 0.78, "neighbours_A": {"Cu": [2.37, 2.39, 2.47, 2.47, 2.59, 2.61, 2.66, 2.78]}, "next_atom_beyond_those_A": 3.22, "Voronoi_volume_A3": 14.5, "Bader_charge_e": 0.06}, "top_over_its_two_ends_eV": {"r²SCAN": [0.3, 0.16]}, "top_over_the_lowest_form_eV": {"r²SCAN": 0.31}}, {"hop": 4, "between_forms": ["E", "G"], "atoms_that_move_A": [["Cu", 2.38]], "Cu_at_the_top": {"height_A": 0.75, "neighbours_A": {"Cu": [2.44, 2.53, 2.55, 2.57, 2.59, 2.6, 2.7, 2.76, 2.88, 3.08]}, "next_atom_beyond_those_A": 3.12, "Voronoi_volume_A3": 14.7, "Bader_charge_e": 0.09}, "top_over_its_two_ends_eV": {"r²SCAN": [0.26, 0.16]}, "top_over_the_lowest_form_eV": {"r²SCAN": 0.31}}, {"hop": 5, "between_forms": ["B", "E"], "atoms_that_move_A": [["Cu", 2.26]], "Cu_at_the_top": {"height_A": 0.68, "neighbours_A": {"Cu": [2.36, 2.36, 2.37, 2.37, 2.6, 2.69, 2.7, 2.7, 2.71, 2.9]}, "next_atom_beyond_those_A": 3.39, "Voronoi_volume_A3": 13.6, "Bader_charge_e": 0.02}, "top_over_its_two_ends_eV": {"r²SCAN": [0.34, 0.29]}, "top_over_the_lowest_form_eV": {"r²SCAN": 0.34}}], "lowest_route_along_[1-10]": {"hops_in_a_repeat": 2, "repeat_A": {"[1-10]": 2.53, "[11-6]": 0.0}, "highest_hop": 2, "migration_barrier_eV": {"r²SCAN": 0.27, "PBEsol": 0.31, "RPBE": 0.21}}, "lowest_route_along_[11-6]": {"hops_in_a_repeat": 6, "repeat_A": {"[1-10]": 5.06, "[11-6]": 11.02}, "highest_hop": 5, "migration_barrier_eV": {"r²SCAN": 0.34, "PBEsol": 0.36, "RPBE": 0.27}}}, {"defect": "the Cu interstitial", "searched": {"PET-MAD": {"starts": 102, "forms": 4, "paths": 67}, "r²SCAN": {"forms": 3, "paths": 2, "further_tops_looked_at": 9}}, "forms": [{"form": "A", "Cu_atom_farthest_off_a_site": {"height_A": 0.09, "neighbours_A": {"Cu": [2.23, 2.28, 2.29, 2.31, 2.32, 2.34, 2.36, 2.4]}, "next_atom_beyond_those_A": 3.02, "Voronoi_volume_A3": 10.7, "from_the_nearest_Cu_site_A": 1.91, "Bader_charge_e": -0.11}, "host_atoms_well_off_their_sites": 1, "over_the_lowest_form_eV": {"r²SCAN": 0.0}}, {"form": "B", "Cu_atom_farthest_off_a_site": {"height_A": 0.16, "neighbours_A": {"Cu": [2.27, 2.3, 2.31, 2.34, 2.54, 2.57, 2.6, 2.61, 2.61]}, "next_atom_beyond_those_A": 2.92, "Voronoi_volume_A3": 11.8, "from_the_nearest_Cu_site_A": 1.7, "Bader_charge_e": -0.02}, "host_atoms_well_off_their_sites": 6, "over_the_lowest_form_eV": {"r²SCAN": 0.33}}, {"form": "C", "Cu_atom_farthest_off_a_site": {"height_A": 0.56, "neighbours_A": {"Cu": [2.28, 2.31, 2.33, 2.36, 2.38, 2.44, 2.65, 2.66, 2.79, 2.84]}, "next_atom_beyond_those_A": 2.98, "Voronoi_volume_A3": 11.7, "from_the_nearest_Cu_site_A": 1.35, "Bader_charge_e": -0.03}, "host_atoms_well_off_their_sites": 3, "over_the_lowest_form_eV": {"r²SCAN": 0.45}}], "formation_energy_eV": {"r²SCAN": 0.79, "PBEsol": 0.81, "RPBE": 0.7}, "main_hops": [{"hop": 1, "between_forms": ["A", "B"], "atoms_that_move_A": [["Cu", 1.65], ["Cu", 1.39], ["Cu", 1.22], ["Cu", 1.06], ["Cu", 0.81]], "Cu_at_the_top": {"height_A": 0.19, "neighbours_A": {"Cu": [2.27, 2.3, 2.35, 2.41, 2.55, 2.6, 2.7, 2.75, 2.83]}, "next_atom_beyond_those_A": 2.95, "Voronoi_volume_A3": 12.4, "Bader_charge_e": 0.01}, "top_over_its_two_ends_eV": {"r²SCAN": [0.37, 0.05]}, "top_over_the_lowest_form_eV": {"r²SCAN": 0.37}}, {"hop": 2, "between_forms": ["A", "A"], "atoms_that_move_A": [["Cu", 2.2], ["Cu", 2.13], ["Cu", 2.08]], "Cu_at_the_top": {"height_A": 0.89, "neighbours_A": {"Cu": [2.28, 2.31, 2.31, 2.34, 2.44, 2.51, 2.54, 2.68, 2.71, 2.74]}, "next_atom_beyond_those_A": 2.91, "Voronoi_volume_A3": 11.4, "Bader_charge_e": -0.03}, "top_over_its_two_ends_eV": {"r²SCAN": [0.51, 0.51]}, "top_over_the_lowest_form_eV": {"r²SCAN": 0.51}}], "lowest_route_along_[1-10]": {"highest_hop": 1, "migration_barrier_eV": {"r²SCAN": 0.37, "PBEsol": 0.36, "RPBE": 0.3}}, "lowest_route_along_[11-6]": {"hops_in_a_repeat": 2, "repeat_A": {"[1-10]": 0.0, "[11-6]": 11.02}, "highest_hop": 2, "migration_barrier_eV": {"r²SCAN": 0.51, "PBEsol": 0.51, "RPBE": 0.43}}}], "result": {"in the perfect crystal": {"carried_in_r²SCAN_by": "the Cu vacancy", "activation_energy_eV": {"r²SCAN": 1.96, "PBEsol": 2.07, "RPBE": 1.69}}, "along [1-10]": {"carried_in_r²SCAN_by": "the Cu vacancy", "activation_energy_eV": {"r²SCAN": 1.12, "PBEsol": 1.18, "RPBE": 0.94}}, "along [11-6]": {"carried_in_r²SCAN_by": "the Cu vacancy", "activation_energy_eV": {"r²SCAN": 1.19, "PBEsol": 1.27, "RPBE": 0.99}}, "easiest_direction_less_the_perfect_crystal_eV": {"r²SCAN": -0.84, "PBEsol": -0.89, "RPBE": -0.75}, "agreement": "The methods agree on the sign. In r²SCAN, PBEsol and RPBE the activation energy is lower along the boundary. They span 0.14 eV, or 16% of the largest.", "log10_rates": {"about": "The common logarithm of (kT/h) exp(−E/kT), per second, with that activation energy as E. The prefactor is assumed, and entropies and correlation are left out, so it may be off by a few powers of ten.", "at_100_C": {"easiest direction": {"r²SCAN": -2.2, "PBEsol": -3.0, "RPBE": 0.2, "spread": 3.2}, "perfect crystal": {"r²SCAN": -13.6, "PBEsol": -15.1, "RPBE": -9.9, "spread": 5.2}}, "at_400_C": {"easiest direction": {"r²SCAN": 4.8, "PBEsol": 4.3, "RPBE": 6.1, "spread": 1.8}, "perfect crystal": {"r²SCAN": -1.5, "PBEsol": -2.4, "RPBE": 0.5, "spread": 2.9}}}}, "structures": {"of": "the Cu vacancy, at the boundary, relaxed in r²SCAN", "cell_A": [[10.1135, 0.0, 0.0], [5.0567, 11.0209, 0.0], [0.0, 0.0, 23.4153]], "boundary_at_z_A": 11.71, "symbols": "Cu Cu Cu Cu Cu Cu Cu Cu Cu Cu Cu Cu Cu Cu Cu Cu Cu Cu Cu Cu Cu Cu Cu Cu Cu Cu Cu Cu Cu Cu Cu Cu Cu Cu Cu Cu Cu Cu Cu Cu Cu Cu Cu Cu Cu Cu Cu Cu Cu Cu Cu Cu Cu Cu Cu Cu Cu Cu Cu Cu Cu Cu Cu Cu Cu Cu Cu Cu Cu Cu Cu Cu Cu Cu Cu Cu Cu Cu Cu Cu Cu Cu Cu Cu Cu Cu Cu Cu Cu Cu Cu Cu Cu Cu Cu Cu Cu Cu Cu Cu Cu Cu Cu Cu Cu Cu Cu Cu Cu Cu Cu Cu Cu Cu Cu Cu Cu Cu Cu Cu Cu Cu Cu Cu Cu Cu Cu Cu Cu Cu Cu Cu Cu Cu Cu Cu Cu Cu Cu Cu Cu Cu Cu Cu Cu Cu Cu Cu Cu Cu Cu Cu Cu Cu Cu Cu Cu Cu Cu Cu Cu Cu Cu Cu Cu Cu Cu Cu Cu Cu Cu Cu Cu Cu Cu Cu Cu Cu Cu Cu Cu Cu Cu Cu Cu Cu Cu Cu Cu Cu Cu Cu Cu Cu Cu Cu Cu Cu Cu Cu Cu Cu Cu Cu Cu Cu Cu Cu Cu Cu Cu Cu Cu Cu Cu Cu Cu Cu Cu Cu Cu Cu Cu", "lowest_form_A": [[1.26, 10.59, 0.04], [1.26, 7.37, 0.92], [0.0, 1.46, 1.1], [1.26, 3.48, 1.74], [0.0, 9.27, 1.76], [0.0, 3.76, 21.65], [1.26, 8.99, 21.68], [0.0, 6.97, 22.31], [1.26, 1.86, 22.49], [1.26, 5.08, 23.37], [3.79, 10.59, 0.04], [3.79, 7.37, 0.92], [2.53, 1.46, 1.1], [3.79, 3.48, 1.74], [2.53, 9.27, 1.76], [2.53, 3.76, 21.65], [3.79, 8.99, 21.68], [2.53, 6.97, 22.31], [3.79, 1.86, 22.49], [3.79, 5.08, 23.37], [6.32, 10.59, 0.04], [6.32, 7.37, 0.92], [5.06, 1.46, 1.1], [6.32, 3.48, 1.74], [5.06, 9.27, 1.76], [5.06, 3.76, 21.65], [6.32, 8.99, 21.68], [5.06, 6.97, 22.31], [6.32, 1.86, 22.49], [6.32, 5.08, 23.37], [8.85, 10.59, 0.04], [8.85, 7.37, 0.92], [7.58, 1.46, 1.1], [8.85, 3.48, 1.74], [7.58, 9.27, 1.76], [7.58, 3.76, 21.65], [8.85, 8.99, 21.68], [7.58, 6.97, 22.31], [8.85, 1.86, 22.49], [8.85, 5.08, 23.37], [0.0, 5.63, 2.32], [1.26, 0.13, 2.73], [1.26, 7.7, 3.35], [-0.0, 2.16, 3.5], [1.26, 4.25, 4.13], [-0.0, 9.69, 4.29], [0.0, 6.26, 4.94], [1.26, 0.7, 5.16], [-0.0, 2.76, 5.88], [1.26, 8.26, 5.87], [1.26, 4.82, 6.6], [-0.0, 10.28, 6.79], [0.0, 6.83, 7.46], [1.26, 1.28, 7.63], [0.0, 3.36, 8.28], [1.26, 8.84, 8.37], [1.23, 5.34, 9.06], [-0.0, 10.92, 9.39], [-0.0, 7.27, 9.96], [1.24, 2.11, 10.04], [1.26, 9.18, 10.77], [1.23, 5.87, 11.63], [1.27, 0.43, 11.74], [1.23, 3.58, 12.5], [-0.0, 9.55, 12.8], [1.26, 7.51, 13.4], [0.0, 1.72, 13.46], [0.0, 5.34, 13.94], [1.26, 10.88, 14.42], [1.26, 3.32, 14.99], [0.0, 8.84, 15.17], [1.26, 6.75, 15.79], [-0.0, 1.33, 15.98], [0.0, 4.74, 16.59], [1.26, 10.32, 16.84], [0.0, 8.25, 17.54], [1.26, 2.75, 17.54], [1.26, 6.19, 18.25], [-0.0, 0.75, 18.49], [0.0, 4.18, 19.12], [1.26, 9.75, 19.29], [-0.0, 7.66, 19.92], [1.26, 2.19, 20.07], [1.26, 5.64, 20.69], [0.0, 0.12, 21.1], [2.53, 5.63, 2.32], [3.79, 0.13, 2.72], [3.79, 7.7, 3.34], [2.53, 2.16, 3.49], [3.79, 4.25, 4.12], [2.53, 9.7, 4.29], [2.53, 6.26, 4.93], [3.79, 0.7, 5.15], [2.53, 2.76, 5.86], [3.79, 8.27, 5.87], [3.79, 4.82, 6.56], [2.53, 10.28, 6.8], [2.52, 6.83, 7.45], [3.79, 1.27, 7.59], [2.52, 3.36, 8.24], [3.79, 8.83, 8.38], [3.79, 5.38, 8.98], [2.54, 10.92, 9.41], [2.51, 7.25, 9.96], [3.79, 2.03, 9.98], [2.56, 4.07, 10.6], [3.79, 9.16, 10.78], [3.79, 5.94, 11.67], [3.8, 0.43, 11.75], [3.79, 3.63, 12.62], [2.53, 9.55, 12.8], [3.79, 7.53, 13.44], [2.52, 1.74, 13.46], [2.52, 5.36, 13.98], [3.79, 10.87, 14.43], [3.79, 3.31, 15.04], [2.52, 8.85, 15.18], [3.79, 6.75, 15.81], [2.53, 1.32, 15.98], [2.52, 4.74, 16.61], [3.79, 10.32, 16.85], [2.53, 8.25, 17.55], [3.79, 2.75, 17.56], [3.79, 6.19, 18.26], [2.53, 0.75, 18.49], [2.53, 4.18, 19.12], [3.79, 9.75, 19.29], [2.53, 7.66, 19.92], [3.79, 2.19, 20.08], [3.79, 5.64, 20.69], [2.53, 0.12, 21.1], [5.06, 5.63, 2.31], [6.32, 0.13, 2.72], [6.32, 7.7, 3.34], [5.06, 2.16, 3.48], [6.32, 4.25, 4.12], [5.06, 9.7, 4.3], [5.06, 6.27, 4.92], [6.32, 0.7, 5.15], [5.06, 2.76, 5.85], [6.32, 8.27, 5.87], [6.32, 4.82, 6.56], [5.06, 10.28, 6.81], [5.06, 6.84, 7.43], [6.32, 1.27, 7.59], [5.06, 3.36, 8.22], [6.32, 8.83, 8.38], [6.32, 5.39, 8.98], [5.06, 10.94, 9.42], [5.06, 7.26, 9.95], [6.32, 2.03, 9.98], [5.06, 4.06, 10.6], [6.32, 9.16, 10.78], [6.32, 5.94, 11.67], [6.32, 0.43, 11.75], [6.33, 3.63, 12.62], [5.06, 9.56, 12.81], [6.32, 7.53, 13.44], [5.06, 1.74, 13.48], [5.06, 5.37, 14.01], [6.32, 10.87, 14.43], [6.32, 3.31, 15.04], [5.06, 8.85, 15.19], [6.32, 6.75, 15.81], [5.06, 1.32, 15.99], [5.06, 4.75, 16.62], [6.32, 10.32, 16.85], [5.06, 8.25, 17.56], [6.32, 2.75, 17.56], [6.32, 6.19, 18.26], [5.06, 0.74, 18.49], [5.06, 4.18, 19.13], [6.32, 9.75, 19.29], [5.06, 7.66, 19.93], [6.32, 2.19, 20.07], [6.32, 5.64, 20.69], [5.06, 0.12, 21.1], [7.59, 5.63, 2.32], [8.85, 0.13, 2.73], [8.85, 7.7, 3.35], [7.58, 2.16, 3.49], [8.85, 4.25, 4.13], [7.58, 9.7, 4.29], [7.59, 6.26, 4.93], [8.85, 0.7, 5.16], [7.58, 2.76, 5.86], [8.85, 8.26, 5.87], [8.85, 4.82, 6.6], [7.58, 10.28, 6.8], [7.6, 6.83, 7.45], [8.85, 1.28, 7.63], [7.59, 3.36, 8.24], [8.85, 8.84, 8.37], [8.89, 5.34, 9.07], [7.58, 10.92, 9.41], [7.6, 7.25, 9.95], [8.87, 2.11, 10.04], [7.55, 4.07, 10.59], [8.84, 9.18, 10.77], [8.87, 5.88, 11.63], [8.85, 0.43, 11.74], [8.89, 3.58, 12.49], [7.58, 9.56, 12.8], [8.85, 7.51, 13.4], [7.59, 1.74, 13.46], [7.6, 5.36, 13.97], [8.85, 10.88, 14.42], [8.85, 3.32, 14.99], [7.59, 8.85, 15.18], [8.85, 6.75, 15.79], [7.59, 1.32, 15.98], [7.59, 4.74, 16.61], [8.85, 10.32, 16.84], [7.59, 8.25, 17.55], [8.85, 2.75, 17.55], [8.85, 6.19, 18.25], [7.58, 0.75, 18.49], [7.59, 4.18, 19.12], [8.85, 9.75, 19.29], [7.58, 7.66, 19.92], [8.85, 2.19, 20.07], [8.85, 5.64, 20.69], [7.58, 0.12, 21.1]], "top_of_the_easiest_route_A": [[1.26, 10.59, 0.04], [1.26, 7.37, 0.92], [0.0, 1.46, 1.1], [1.26, 3.48, 1.74], [0.0, 9.27, 1.76], [0.0, 3.76, 21.65], [1.26, 8.99, 21.68], [0.0, 6.97, 22.31], [1.26, 1.86, 22.49], [1.26, 5.08, 23.37], [3.79, 10.59, 0.04], [3.79, 7.37, 0.92], [2.53, 1.46, 1.1], [3.79, 3.48, 1.74], [2.53, 9.27, 1.76], [2.53, 3.76, 21.65], [3.79, 8.99, 21.68], [2.53, 6.97, 22.31], [3.79, 1.86, 22.49], [3.79, 5.08, 23.37], [6.32, 10.59, 0.04], [6.32, 7.37, 0.92], [5.06, 1.46, 1.1], [6.32, 3.48, 1.74], [5.06, 9.27, 1.76], [5.06, 3.76, 21.65], [6.32, 8.99, 21.68], [5.06, 6.97, 22.31], [6.32, 1.86, 22.49], [6.32, 5.08, 23.37], [8.85, 10.59, 0.04], [8.85, 7.37, 0.92], [7.58, 1.46, 1.1], [8.85, 3.48, 1.74], [7.58, 9.27, 1.76], [7.58, 3.76, 21.65], [8.85, 8.99, 21.68], [7.58, 6.97, 22.31], [8.85, 1.86, 22.49], [8.85, 5.08, 23.37], [-0.0, 5.63, 2.32], [1.26, 0.13, 2.72], [1.26, 7.7, 3.34], [0.0, 2.15, 3.49], [1.26, 4.24, 4.12], [-0.0, 9.69, 4.28], [0.0, 6.25, 4.93], [1.27, 0.68, 5.14], [-0.0, 2.74, 5.86], [1.26, 8.26, 5.85], [1.26, 4.8, 6.56], [-0.01, 10.26, 6.78], [0.01, 6.82, 7.44], [1.26, 1.24, 7.58], [0.0, 3.34, 8.24], [1.25, 8.83, 8.35], [1.3, 5.35, 9.01], [0.0, 10.88, 9.39], [0.04, 7.21, 9.99], [1.24, 1.97, 9.96], [0.03, 4.07, 10.63], [1.26, 9.16, 10.76], [1.26, 0.39, 11.74], [1.27, 3.87, 12.67], [0.01, 9.52, 12.8], [1.25, 7.42, 13.34], [0.03, 1.81, 13.42], [-0.04, 5.4, 14.12], [1.26, 10.9, 14.37], [1.26, 3.32, 15.06], [0.01, 8.87, 15.17], [1.25, 6.8, 15.84], [-0.0, 1.32, 15.96], [0.0, 4.76, 16.65], [1.27, 10.33, 16.82], [-0.0, 8.29, 17.56], [1.26, 2.74, 17.56], [1.26, 6.22, 18.28], [-0.0, 0.75, 18.48], [0.0, 4.18, 19.13], [1.26, 9.76, 19.29], [-0.0, 7.68, 19.93], [1.26, 2.18, 20.07], [1.26, 5.64, 20.7], [-0.0, 0.12, 21.1], [2.53, 5.63, 2.31], [3.79, 0.13, 2.72], [3.79, 7.7, 3.34], [2.53, 2.15, 3.48], [3.79, 4.24, 4.12], [2.53, 9.69, 4.28], [2.53, 6.25, 4.92], [3.79, 0.68, 5.14], [2.53, 2.75, 5.84], [3.79, 8.26, 5.85], [3.79, 4.8, 6.56], [2.53, 10.27, 6.79], [2.53, 6.82, 7.4], [3.79, 1.24, 7.58], [2.53, 3.32, 8.21], [3.8, 8.84, 8.35], [3.76, 5.35, 9.01], [2.53, 10.91, 9.4], [2.53, 7.3, 9.84], [3.81, 1.97, 9.96], [2.52, 3.91, 10.59], [3.78, 9.16, 10.76], [2.52, 5.95, 11.8], [3.79, 0.39, 11.75], [3.78, 3.87, 12.67], [2.53, 9.49, 12.8], [3.81, 7.42, 13.34], [2.53, 1.84, 13.39], [2.53, 5.4, 14.22], [3.79, 10.9, 14.37], [3.8, 3.32, 15.06], [2.53, 8.84, 15.14], [3.8, 6.8, 15.84], [2.53, 1.33, 15.96], [2.53, 4.76, 16.67], [3.79, 10.33, 16.82], [2.53, 8.28, 17.55], [3.79, 2.74, 17.56], [3.79, 6.22, 18.28], [2.53, 0.75, 18.48], [2.53, 4.18, 19.14], [3.79, 9.76, 19.29], [2.53, 7.68, 19.93], [3.79, 2.18, 20.07], [3.79, 5.64, 20.7], [2.53, 0.12, 21.1], [5.06, 5.63, 2.32], [6.32, 0.13, 2.72], [6.32, 7.69, 3.34], [5.06, 2.15, 3.49], [6.32, 4.24, 4.12], [5.06, 9.69, 4.28], [5.06, 6.25, 4.93], [6.32, 0.69, 5.15], [5.06, 2.74, 5.86], [6.32, 8.25, 5.86], [6.32, 4.8, 6.57], [5.06, 10.26, 6.78], [5.04, 6.82, 7.44], [6.32, 1.26, 7.61], [5.05, 3.34, 8.24], [6.32, 8.8, 8.38], [6.3, 5.36, 9.01], [5.05, 10.88, 9.39], [5.01, 7.21, 9.98], [6.32, 2.04, 10.01], [5.02, 4.06, 10.63], [6.31, 9.12, 10.78], [6.26, 5.95, 11.7], [6.32, 0.4, 11.76], [6.31, 3.7, 12.65], [5.05, 9.51, 12.8], [6.33, 7.53, 13.48], [5.03, 1.81, 13.42], [5.09, 5.4, 14.12], [6.32, 10.92, 14.37], [6.32, 3.31, 15.05], [5.05, 8.87, 15.17], [6.33, 6.8, 15.86], [5.06, 1.32, 15.96], [5.06, 4.76, 16.65], [6.32, 10.34, 16.83], [5.06, 8.28, 17.56], [6.32, 2.75, 17.56], [6.32, 6.21, 18.28], [5.06, 0.75, 18.48], [5.06, 4.18, 19.13], [6.32, 9.77, 19.3], [5.06, 7.68, 19.93], [6.32, 2.18, 20.07], [6.32, 5.64, 20.7], [5.06, 0.12, 21.1], [7.58, 5.63, 2.32], [8.85, 0.13, 2.72], [8.85, 7.69, 3.34], [7.58, 2.15, 3.49], [8.85, 4.24, 4.12], [7.58, 9.68, 4.29], [7.58, 6.25, 4.92], [8.85, 0.69, 5.15], [7.58, 2.75, 5.86], [8.85, 8.24, 5.86], [8.85, 4.8, 6.57], [7.58, 10.25, 6.8], [7.58, 6.81, 7.44], [8.85, 1.26, 7.61], [7.58, 3.35, 8.24], [8.85, 8.79, 8.38], [8.87, 5.36, 9.01], [7.58, 10.86, 9.4], [7.58, 7.21, 9.97], [8.84, 2.04, 10.01], [7.58, 4.09, 10.63], [8.85, 9.11, 10.78], [8.88, 5.95, 11.7], [8.85, 0.4, 11.76], [8.86, 3.7, 12.65], [7.58, 9.53, 12.8], [8.84, 7.53, 13.48], [7.58, 1.78, 13.44], [7.58, 5.4, 14.04], [8.85, 10.92, 14.37], [8.85, 3.31, 15.05], [7.58, 8.9, 15.19], [8.84, 6.8, 15.86], [7.58, 1.32, 15.97], [7.58, 4.76, 16.63], [8.85, 10.34, 16.83], [7.58, 8.29, 17.57], [8.85, 2.75, 17.56], [8.85, 6.21, 18.28], [7.58, 0.75, 18.48], [7.58, 4.18, 19.13], [8.85, 9.77, 19.3], [7.58, 7.67, 19.93], [8.85, 2.18, 20.07], [8.85, 5.64, 20.7], [7.58, 0.12, 21.1]]}, "run_times": ["search for forms and paths on the learned potential PET-MAD, 2 runs (223 to 225 atoms): 471 to 2,797 s each on 16 vCPUs (AMD EPYC).", "r²SCAN relaxations of forms, paths and saddles in the DFT code, 20 runs (223 to 225 atoms): 174 to 3,658 s each on 16 vCPUs (AMD EPYC, Intel Xeon).", "search for forms and paths on the learned potential PET-MAD, 13 runs (107 to 225 atoms): 3 to 1,938 s each on 8 vCPUs (AMD EPYC).", "r²SCAN single point, with a search for lower electronic states, in the DFT code, 22 runs (107 to 225 atoms): 30 to 68 s each on one H200.", "PBEsol stresses of the perfect crystal, for its lattice, in the DFT code (1 atoms): 4 s on 16 vCPUs (AMD EPYC).", "PBEsol single point, with a search for lower electronic states, in the DFT code, 9 runs (223 to 225 atoms): 33 to 40 s each on one H200.", "RPBE stresses of the perfect crystal, for its lattice, in the DFT code (1 atoms): 5 s on 16 vCPUs (AMD EPYC).", "RPBE single point, with a search for lower electronic states, in the DFT code, 9 runs (223 to 225 atoms): 30 to 41 s each on one H200.", "r²SCAN relaxations of forms, paths and saddles in the DFT code, 5 runs (107 to 109 atoms): 63 to 643 s each on 8 vCPUs (AMD EPYC).", "PBEsol single point, with a search for lower electronic states, in the DFT code, 5 runs (107 to 109 atoms): 311 to 353 s each on 8 vCPUs (AMD EPYC).", "RPBE single point, with a search for lower electronic states, in the DFT code, 5 runs (107 to 109 atoms): 325 to 378 s each on 8 vCPUs (AMD EPYC).", "r²SCAN single point, with a search for lower electronic states, in the DFT code (109 atoms): 38 s on one H100.", "r²SCAN single point, with a search for lower electronic states, in the DFT code (108 atoms): 371 s on 16 vCPUs (AMD EPYC)."]}